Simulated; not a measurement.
{"material": "P6₃/mmc Tm(0001) on F-43m GaN(110)", "family": "metals on semiconductors and insulators", "design": {"substrate": "GaN F-43m", "film": "Tm", "fit": 1}, "method": "One abrupt interface between two stoichiometric slabs in vacuum, at 0 K, with the film strained to the substrate. Indices are on the axes of each space group's standard setting. Each crystal was relaxed beforehand in r²SCAN+rVV10 in VASP. The learned potential PET-MAD ranked its faces and endings, and with D3 chose the arrangement, and but for magnetic metals and some other magnets set the film's thinning and inner displacements and each slab's far face, which DFT holds as they are. r²SCAN+rVV10 in our DFT code (PAW, 480 eV, dipole correction) relaxed up to 6 Å on each side of the interface, and the same atoms of each slab alone, for up to three pairs of endings. The values are those of the pair with the highest work of separation less the cost of its two cuts, which is the potential's less what the bare slabs gain in DFT. Band edges are those of the unstrained bulk crystals in HSE06, plus any spin–orbit shift from r²SCAN in VASP, lined up by the atoms' potentials in each slab's middle, and followed to the interface along any field there.", "check_against_measurements": {"summary": "The barriers were compared with published measurements on 249 pairs, whatever face was measured and with a pair's two barriers related by its measured gap, and were 0.45 eV off for electrons and 0.53 for holes (root mean square), with the largest misses on wide gaps. Their differences between two substrates under one metal beat predicting none, though for electrons only narrowly without the gaps of over 5 eV, but those between two metals on one substrate didn't: they were 0.44 eV off against 0.38, though 70% of those measured at 0.2 eV or more had the right sign. The works were compared with those of 62 pairs, mostly from liquid drops on ceramics or glass and then raised by 28% (the median by which the solid metals' calculated surface energies exceed their liquids' measured surface tensions), and were 0.76 J/m² too high on average, most of all on nitrides, SiC and diamond, and their differences were worse than predicting none (1.04 against 0.54 J/m²). The dipole is unchecked. Where two metals' barriers were calculated to differ by 0.65 eV or more, the measured difference was typically a third of that, so a ranking of metals is the calculation's, and may not hold in real contacts. The 25 electron barriers that were calculated at 0.6 eV or less, with 1.5 eV or more for holes, were 0.5 eV too low on average. About a fifth of the library was added after this comparison: most of its magnets, ordered alloys and semimetals, every crystal of over 24 atoms, and those with Pr, Nd or a noble gas. Eleven electron barriers with those metals, seven of them Cr's, were then 0.77 eV off, or 0.43 without Cr on BN, which was 2.2 eV too low. Three more were stopped unfinished.", "properties": {"electron barrier": {"bar": "missed, with an error in a change of substrate of 0.63 eV, against a bar of 0.40 and 1.31 for predicting no change", "least_change_taken_as_resolved": "0.65 eV"}, "hole barrier": {"bar": "missed, with an error in a change of substrate of 0.80 eV, against a bar of 0.40 and 1.71 for predicting no change", "least_change_taken_as_resolved": "0.8 eV"}}, "failed": {"a barrier's change between two metals on one substrate": "an error of 0.44 eV, against a bar of 0.40 and 0.38 for predicting no change", "work of separation": "an error in a change of 1.04 J/m², against a bar of 0.45 and 0.54 for predicting no change"}}, "known_limit": "Against measurements of liquid metals on crystals with a gap, this method's works of separation did worse than predicting no change. They are those of ideal, clean faces, and can be many times the measured ones, above all on diamond, SiC and nitrides. Where our DFT code holds a lanthanide's 4f shell in the core, it uses pslibrary's PAW files with an added f projector. That projector was set by agreement with VASP, so a repeat in VASP isn't wholly independent. Our DFT code often warns that a k-mesh, which is shifted off Γ, lacks the crystal's symmetry. For 107 bulk crystals with that warning, the HSE06 gaps were within 0.1 eV of VASP's. Its effect on the slabs is untested.", "warnings": ["The 4f electrons of Tm are held in the core, as for a trivalent atom, by pslibrary's PAW files with an added f projector that was set by agreement with VASP.", "Nothing tests how far the two crystals would react in time, or whether this interface could be grown. Other faces, endings or oxygen contents can give very different values."], "substrate": {"formula": "GaN", "space_group": "F-43m", "lattice_lengths_A": [4.497, 4.497, 4.497], "face": "(110)", "cells_in_the_ending": 1, "outer_planes_before_relaxing": "GaN, GaN at 1.6 Å", "on_the_relaxed_bare_face": "each element's outermost atom lies at a depth of 0.0 Å for N and 0.2 Å for Ga", "hse06_gap_eV": 3.0, "r2scan_rvv10_gap_without_spin_orbit_coupling_eV": 2.14, "spin_orbit_coupling_included": true, "bare_ionisation_energy_eV": 6.66, "bare_electron_affinity_eV": 3.66}, "film": {"formula": "Tm", "space_group": "P6_3/mmc", "lattice_lengths_A": [3.548, 3.548, 5.491], "face": "(0001)", "cells_in_the_ending": 1, "outer_planes_before_relaxing": "Tm, Tm at 2.7 Å", "note": "The lattice lengths are the unstrained crystal's, and the bare levels the strained film's.", "bare_work_function_eV": 3.31}, "fit": "5 cells of Tm(0001) on 4 of GaN(110), with [1-100] along [1-10], in 57.2 Å² and 121 atoms; the film is strained by +3.5% and +1.4% in the plane and −1.7% along its normal", "values": {"electron_barrier_eV": 1.03, "hole_barrier_eV": 1.98, "work_of_separation_J_per_m2": 3.37, "shortest_distance_across_A": 2.12, "interface_dipole_eV": -1.37}, "standard_errors": {}, "definitions": {"electron_barrier_eV": "The substrate's conduction edge less the Fermi level.", "hole_barrier_eV": "The Fermi level less the substrate's valence edge.", "work_of_separation_J_per_m2": "The energy to part the interface into two relaxed slabs, with the film still strained.", "shortest_distance_across_A": "The shortest distance between an atom of the substrate and one of the film.", "interface_dipole_eV": "How far joining raises the film's levels against the substrate's, from where a common vacuum level puts them."}, "search": ["the learned potential PET-MAD, with D3's dispersion, relaxed 32 placings, and has a work of separation of 3.06 J/m² for this one", "GaN ends, before relaxing and in one cell of its face, in GaN, GaN at 1.6 Å", "Tm ends, before relaxing and in one cell of its face, in Tm, Tm at 2.7 Å", "the potential has no spin, and was given Y in place of Tm"], "other_endings": [], "bonding": "shortest distance across 2.12 Å (Tm–N, the film's atom first); contacts within 1.17 times their covalent radii and 0.7 Å of both atoms' shortest: Tm–N 8.7 per nm² at 2.12–2.63 Å, Tm–Ga 10.5 per nm² at 2.79–2.91 Å", "structure": {"cell_A": [[-6.359, 0.0, 0.0], [-3.18, -8.993, 0.0], [0.0, 0.0, 44.8]], "symbols": "Ga N Ga N Ga N Ga N Ga N Ga N Ga N Ga N Ga N Ga N Ga N Ga N Ga N Ga N Ga N Ga N Ga N Ga N Ga N Ga N Ga N Ga N Ga N Ga N Ga N Ga N Ga N Ga N Ga N Ga N Ga N Ga N Ga N Ga N Ga N Ga N Ga N Ga N Ga N Ga N Ga N Ga N Ga N Ga N Ga N Ga N Ga N Ga N Tm Tm Tm Tm Tm Tm Tm Tm Tm Tm Tm Tm Tm Tm Tm Tm Tm Tm Tm Tm Tm Tm Tm Tm Tm", "substrate_atoms": 96, "positions_from_the_learned_potential_A": [[-4.77, -2.03, 7.16], [-3.18, -1.13, 6.93], [-6.36, -4.48, 8.49], [-4.77, -3.38, 8.53], [-4.77, -2.24, 10.14], [-6.36, -1.11, 10.11], [-6.36, -4.5, 11.71], [-4.77, -3.37, 11.71], [-4.77, -2.25, 13.3], [-6.36, -1.12, 13.3], [-3.18, -4.5, 14.89], [-4.77, -3.37, 14.89], [-4.77, -2.25, 16.48], [-3.18, -1.12, 16.48], [-6.36, -4.5, 18.07], [-4.77, -3.37, 18.07], [-4.77, -2.25, 19.63], [-6.36, -1.13, 19.65], [-6.36, -4.5, 21.23], [-4.77, -3.39, 21.2], [-4.77, -2.24, 22.75], [-6.37, -1.14, 22.79], [-6.31, -4.53, 24.43], [-4.77, -3.35, 24.27], [-1.59, -2.03, 7.16], [-6.36, -1.13, 6.93], [-3.18, -4.48, 8.49], [-1.59, -3.38, 8.53], [-1.59, -2.24, 10.14], [-3.18, -1.11, 10.11], [-3.18, -4.5, 11.71], [-1.59, -3.37, 11.71], [-1.59, -2.25, 13.3], [-3.18, -1.12, 13.3], [-6.36, -4.5, 14.89], [-1.59, -3.37, 14.89], [-1.59, -2.25, 16.48], [-6.36, -1.12, 16.48], [-3.18, -4.5, 18.07], [-1.59, -3.37, 18.07], [-1.59, -2.25, 19.66], [-3.18, -1.13, 19.65], [-3.18, -4.5, 21.23], [-1.59, -3.38, 21.28], [-1.59, -2.28, 22.88], [-3.18, -1.14, 22.79], [-3.23, -4.54, 24.43], [-1.59, -3.31, 24.62], [-4.77, -6.53, 7.16], [-3.18, -5.63, 6.93], [-6.36, -8.98, 8.49], [-4.77, -7.88, 8.53], [-4.77, -6.74, 10.14], [-6.36, -5.61, 10.11], [-3.18, 0.0, 11.71], [-4.77, -7.87, 11.71], [-4.77, -6.74, 13.3], [-6.36, -5.62, 13.3], [-0.0, 0.0, 14.89], [-4.77, -7.87, 14.89], [-4.77, -6.74, 16.48], [-3.18, -5.62, 16.48], [-3.18, 0.0, 18.07], [-4.77, -7.87, 18.07], [-4.77, -6.74, 19.64], [-6.36, -5.62, 19.65], [-6.35, -8.98, 21.22], [-4.77, -7.86, 21.22], [-4.77, -6.75, 22.8], [-6.36, -5.63, 22.83], [-3.22, -0.05, 24.39], [-4.77, -7.92, 24.36], [-7.95, -6.53, 7.16], [-6.36, -5.63, 6.93], [-3.18, -8.98, 8.49], [-7.95, -7.88, 8.53], [-7.95, -6.74, 10.14], [-3.18, -5.61, 10.11], [0.0, 0.0, 11.71], [-7.95, -7.87, 11.71], [-7.95, -6.74, 13.3], [-3.18, -5.62, 13.3], [-3.18, 0.0, 14.89], [-7.95, -7.87, 14.89], [-7.95, -6.74, 16.48], [-6.36, -5.62, 16.48], [0.0, 0.0, 18.07], [-7.95, -7.87, 18.07], [-7.95, -6.75, 19.66], [-3.18, -5.62, 19.65], [-3.19, -8.98, 21.21], [-7.95, -7.87, 21.27], [-7.95, -6.74, 22.87], [-3.18, -5.63, 22.82], [-6.33, -0.05, 24.38], [-7.95, -7.82, 24.51], [-7.97, -4.97, 37.87], [-2.69, -3.16, 35.13], [-7.97, -4.95, 32.29], [-2.69, -3.1, 29.45], [-7.97, -4.95, 26.75], [-4.79, -6.77, 37.87], [-5.87, -4.96, 35.13], [-4.79, -6.75, 32.29], [-5.83, -4.97, 29.41], [-4.77, -6.7, 26.22], [-1.61, -1.37, 37.87], [-5.87, -8.55, 35.13], [-1.61, -1.36, 32.29], [-5.81, -8.55, 29.39], [-1.59, -1.59, 26.27], [-7.97, -8.56, 37.87], [-2.69, -6.75, 35.13], [-7.97, -8.55, 32.29], [-2.7, -6.75, 29.53], [-7.97, -8.46, 26.69], [-4.79, -3.17, 37.87], [-5.87, -1.36, 35.13], [-4.79, -3.16, 32.29], [-5.92, -1.4, 29.47], [-4.76, -2.93, 26.38]], "relaxed_positions_A": [[-4.77, -2.03, 7.16], [-3.18, -1.13, 6.93], [-6.36, -4.48, 8.49], [-4.77, -3.38, 8.53], [-4.77, -2.24, 10.14], [-6.36, -1.11, 10.11], [-6.36, -4.5, 11.71], [-4.77, -3.37, 11.71], [-4.77, -2.25, 13.3], [-6.36, -1.12, 13.3], [-3.18, -4.5, 14.89], [-4.77, -3.37, 14.89], [-4.77, -2.25, 16.48], [-3.18, -1.12, 16.48], [-6.36, -4.5, 18.07], [-4.77, -3.37, 18.07], [-4.77, -2.25, 19.64], [-6.36, -1.13, 19.65], [-6.36, -4.5, 21.24], [-4.77, -3.38, 21.21], [-4.77, -2.23, 22.77], [-6.37, -1.14, 22.79], [-6.3, -4.55, 24.46], [-4.77, -3.34, 24.29], [-1.59, -2.03, 7.16], [-6.36, -1.13, 6.93], [-3.18, -4.48, 8.49], [-1.59, -3.38, 8.53], [-1.59, -2.24, 10.14], [-3.18, -1.11, 10.11], [-3.18, -4.5, 11.71], [-1.59, -3.37, 11.71], [-1.59, -2.25, 13.3], [-3.18, -1.12, 13.3], [-6.36, -4.5, 14.89], [-1.59, -3.37, 14.89], [-1.59, -2.25, 16.48], [-6.36, -1.12, 16.48], [-3.18, -4.5, 18.07], [-1.59, -3.37, 18.07], [-1.59, -2.25, 19.67], [-3.18, -1.13, 19.65], [-3.18, -4.5, 21.23], [-1.59, -3.38, 21.28], [-1.59, -2.28, 22.9], [-3.17, -1.13, 22.79], [-3.25, -4.57, 24.43], [-1.59, -3.32, 24.65], [-4.77, -6.53, 7.16], [-3.18, -5.63, 6.93], [-6.36, -8.98, 8.49], [-4.77, -7.88, 8.53], [-4.77, -6.74, 10.14], [-6.36, -5.61, 10.11], [-3.18, 0.0, 11.71], [-4.77, -7.87, 11.71], [-4.77, -6.74, 13.3], [-6.36, -5.62, 13.3], [0.0, 0.0, 14.89], [-4.77, -7.87, 14.89], [-4.77, -6.74, 16.48], [-3.18, -5.62, 16.48], [-3.18, 0.0, 18.07], [-4.77, -7.87, 18.07], [-4.77, -6.74, 19.64], [-6.36, -5.62, 19.65], [-6.35, -8.99, 21.23], [-4.77, -7.86, 21.23], [-4.77, -6.76, 22.82], [-6.36, -5.63, 22.83], [-3.19, -0.08, 24.42], [-4.76, -7.89, 24.41], [-7.95, -6.53, 7.16], [-6.36, -5.63, 6.93], [-3.18, -8.98, 8.49], [-7.95, -7.88, 8.53], [-7.95, -6.74, 10.14], [-3.18, -5.61, 10.11], [0.0, 0.0, 11.71], [-7.95, -7.87, 11.71], [-7.95, -6.74, 13.3], [-3.18, -5.62, 13.3], [-3.18, 0.0, 14.89], [-7.95, -7.87, 14.89], [-7.95, -6.74, 16.48], [-6.36, -5.62, 16.48], [0.0, 0.0, 18.07], [-7.95, -7.87, 18.07], [-7.95, -6.75, 19.67], [-3.17, -5.62, 19.65], [-3.19, -8.98, 21.22], [-7.95, -7.87, 21.27], [-7.95, -6.76, 22.89], [-3.17, -5.64, 22.81], [-6.34, -0.08, 24.4], [-7.95, -7.83, 24.54], [-7.99, -4.96, 37.61], [-2.71, -3.15, 34.88], [-7.99, -4.94, 32.04], [-2.72, -3.11, 29.33], [-8.01, -4.95, 26.71], [-4.81, -6.75, 37.61], [-5.89, -4.94, 34.88], [-4.81, -6.74, 32.04], [-5.88, -4.96, 29.32], [-4.75, -6.68, 26.21], [-1.63, -1.36, 37.61], [-5.89, -8.54, 34.88], [-1.63, -1.35, 32.04], [-5.84, -8.54, 29.32], [-1.57, -1.65, 26.26], [-7.99, -8.55, 37.61], [-2.71, -6.74, 34.88], [-7.99, -8.54, 32.04], [-2.73, -6.73, 29.38], [-7.94, -8.46, 26.64], [-4.81, -3.16, 37.61], [-5.89, -1.35, 34.88], [-4.81, -3.14, 32.04], [-5.93, -1.39, 29.35], [-4.71, -2.99, 26.39]], "largest_force_eV_per_A": 0.036}, "run_times": ["structure search with the learned potential PET-MAD and D3 (121 atoms): 295 s on 16 vCPUs (AMD EPYC).", "r²SCAN+rVV10 potentials and edges of a bulk crystal in our DFT code (2 atoms): 6 s on 16 vCPUs (AMD EPYC).", "HSE06 band edges of a bulk crystal in our DFT code (2 atoms): 4 s on 16 vCPUs (AMD EPYC).", "r²SCAN+rVV10 relaxation of a slab in our DFT code, 3 runs (25 to 121 atoms): 53 to 342 s each on 16 vCPUs (AMD EPYC, Intel Xeon).", "r²SCAN+rVV10 single point of a slab in our DFT code, 3 runs (25 to 121 atoms): 40 to 425 s each on 16 vCPUs (AMD EPYC)."]}